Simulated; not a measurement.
{"what": "One Ar atom of 75 eV hits a rearranged form of amorphous Si₃N₄ with NH₂ and NH, along the normal, as an ion from a plasma would", "aimed_at": "point 1 of an evenly scattered sequence", "series": "Other records change one of the energy, the projectile, the angle, the aim and the surface.", "method": "Born–Oppenheimer dynamics on r²SCAN forces from plane-wave PAW DFT in VASP, at a cutoff of 400 eV, with the PAW files Si_GW, N_GW_new, H_GW and Ar_GW, the Γ point, Gaussian smearing of 0.08 eV and no dipole correction. Our script moved the atoms by velocity Verlet, with a varying time step. The slab was relaxed in r²SCAN, to forces of 0.04 eV/Å, and starts at rest, with no thermal or zero-point motion. The Ar arrives as a neutral atom with 75 eV far from the surface, and stands for an ion that has been neutralised on its way in. The atoms at the slab's back are on weak springs, with friction and a mass of at least 16 daltons, so that they take up the shock as a deep solid would. Atoms over 6.1 Å to the side of the first contact have a weaker friction, which takes up what would have spread sideways, unless the projectile has touched them or they're off their sites. Spin-polarised states are tried as atoms come loose. They're also tried every 70 steps while a bond is broken. From 230 fs on, up to 32 more trials come every four steps while a recoil of B, C, N, O, S, Se, Mo or W that has been torn from its bonds has no moment, or has come back with a high spin (when a lower one is tried), and up to 20 of them every ten steps while a bond is broken and there's no spin. A torn recoil counts as loose. If a trial's state is lower, and the atom or group that gains the moment is loose, that gets the difference back as motion, having been pulled back by too high a state. Otherwise the difference is lost. Whatever comes clear of the slab is taken out of the cell, and its energy is corrected for the rest of its way by calculating it and the slab apart. The run ends 60 fs after the last atom had 1 eV or was on its way out, or at a limit of time or steps. It goes on for up to 510 fs after the hardest collision while a halogen, or a projectile heavier than He, is driven in and most of the energy is potential, since it may then rebound. If a bond has changed, an atom other than H is over 2 Å from its place, or the slab has gained or lost an atom, it's then relaxed with its back held, which is a sudden quench.", "surface": "The slab was cut from a glass that learned NEP potentials quenched from the melt, and that r²SCAN+rVV10 relaxed to zero stress. Its lower part is held, and the cut bonds there are capped with H. The learned PET-MAD-S 1.6 annealed both the glass and the slab's top, and r²SCAN+rVV10 then chose among several forms. This is one patch of 1.2 nm² of one glass, whose sites differ from each other and from other patches'. Its top has tetrahedra that share an edge, which may be unusually reactive. All that, and any count in its name, describes the surface as it was first made. A further search with nothing added, on learned potentials and then in DFT, found a rearranged form, which is the start here. Its energy against the first, in eV a cell, is -0.89 in r²SCAN+rVV10, -1.07 in RPBE and -0.80 in rev-vdW-DF2. Back bonds broken: 3 Si–N. New ones: 2 Si–N. It has 2 more NH and 1 fewer NH₂. Pairs of tetrahedra that share an edge, which may be unusually reactive: 6, against 5 at first. A real surface needn't have this form. For this impact it was repeated sideways, to 2 times the area. The cell is Si₆₂N₉₂H₅₆, over 233 Å², and 10.2 Å thick. Here only 54 atoms count as its back, and the rest are free.", "known_errors": "This is one trajectory, and no yield or mean. The first collision changes smoothly with the aim and the energy, but what leaves and what damage stays can change wholly with a shift of a few tenths of an Å, as a real surface's vibrations would bring. The surface is undamaged, where one under a plasma is soon disordered. The electrons stay in their ground state, so an ion's neutralisation energy and any heating of the electrons are left out. Along the part of its path that lies no more than 1 Å outside the slab, Lindhard and Scharff's formula puts the projectile's loss to them at 4.7 eV (6% of its energy), which is only a rough guide for so slow an atom, and ignores the slab's gap, which should lessen it. The usual cells' sizes and frictions were tested with the learned potential NEP89 and a ZBL repulsion, on 780 impacts of Ar at 25 to 75 eV on 13 surfaces, against cells of about 800 to 1,500 atoms, which for the amorphous ones were wider but no deeper. The projectile's fate was the same in 97%, and the energy that it kept differed by a mean 0.4% of the impact's. Where either cell lost an atom off its top, both lost as many in about 70%. The counts of broken bonds differed by 28% of their mean. This sort of impact hasn't been checked against measurements.", "depths": "Depths count down from the host's top, which is the highest atom of its own elements in the slab at rest, outside any loose molecule, and are negative above that. Bonds are judged by distance.", "first_atoms_near_the_line_of_flight_in_r²SCAN": [{"atom": "N", "depth_Å": 4.2, "off_the_line_by_Å": 1.12, "bonded_to": "3 Si", "its_shortest_bond_Å": 1.69, "Bader_charge_e": -2.3}, {"atom": "Si", "depth_Å": 5.21, "off_the_line_by_Å": 0.41, "bonded_to": "4 N", "its_shortest_bond_Å": 1.74, "Bader_charge_e": 3.04}, {"atom": "N", "depth_Å": 4.34, "off_the_line_by_Å": 1.95, "bonded_to": "3 Si", "its_shortest_bond_Å": 1.72, "Bader_charge_e": -2.29}, {"atom": "N", "depth_Å": 5.55, "off_the_line_by_Å": 1.71, "bonded_to": "3 Si", "its_shortest_bond_Å": 1.75, "Bader_charge_e": -2.29}], "outcome_in_r²SCAN": "The Ar hasn't left by the end, when it's 5.2 Å beneath the host's top, with 0.2 eV of kinetic energy. Nothing leaves within 541 fs. The impact reaches the slab's back, so the slab wasn't relaxed.", "the_trajectory_in_r²SCAN": {"fs": 541, "steps": 387, "the_projectile's_greatest_depth_Å": 5.6, "its_closest_approaches_Å": {"H": 1.9, "N": 1.55, "Si": 1.35}, "falls_to_a_lower_electronic_state": ["0.43 eV at 68 fs"], "greatest_kinetic_energy_of_one_of_the_slab's_atoms_eV": {"Si": {"in_the_trajectory": 21.24, "from_a_head-on_collision_of_two_free_atoms": 72.72}, "N": {"in_the_trajectory": 11.52, "from_a_head-on_collision_of_two_free_atoms": 57.66}, "H": {"in_the_trajectory": 0.27, "from_a_head-on_collision_of_two_free_atoms": 7.2, "note": "This leaves out the H atoms at the slab's back, which were given a mass of 16 daltons."}}, "where_the_energy_is_at_the_end_eV": {"the_motion_of_all_that_left": 0.0, "the_motion_of_all_that_stayed": 4.48, "potential_energy": 12.88, "taken_up_by_friction": 57.95, "lost_in_changes_of_electronic_state": 0.43, "lost_by_the_total's_error": -0.74}, "some_steps": {"columns": ["fs", "the projectile's depth, Å", "its kinetic energy, eV", "its nearest atom, Å", "the slab's kinetic energy, eV", "the potential energy, eV"], "rows": [[0.7, -1.05, 75.01, "H 2.98", 0.0, -0.01], [4.1, -0.4, 74.95, "H 2.57", 0.0, 0.06], [7.5, 0.25, 74.74, "H 2.28", 0.0, 0.28], [10.9, 0.9, 74.38, "H 2.18", 0.03, 0.63], [14.4, 1.55, 73.97, "H 2.29", 0.07, 1.02], [17.8, 2.2, 72.6, "N 2.30", 0.11, 2.35], [21.3, 2.84, 66.87, "N 1.80", 0.47, 7.72], [25.1, 3.48, 54.2, "N 1.55", 4.03, 16.83], [30.5, 4.21, 23.17, "Si 1.35", 22.37, 29.62], [57.3, 5.04, 6.5, "Si 2.23", 26.97, 35.5], [187.7, 5.02, 0.22, "H 2.30", 12.03, 29.95], [329.7, 5.51, 0.9, "Si 2.58", 7.87, 19.14], [532.2, 5.25, 0.18, "H 2.29", 4.02, 13.4]]}}, "the_hardest_collision": {"about": "The step with the greatest force on the projectile, before anything had left. Its potential energy counts from the slab at rest and the projectile far away, and is a single point in each method on r²SCAN's structures.", "fs": 30.5, "depth_Å": 4.21, "nearest_atom": "Si", "distance_Å": 1.35, "r²SCAN_force_eV_per_Å": 83.2, "the_projectile's_kinetic_energy_eV": 23.17, "potential_energy_eV": {"r²SCAN": 29.62, "r²SCAN+rVV10": 29.39, "PBEsol": 28.52, "RPBE": 30.45, "HSE06": 29.63}, "the_methods'_spread": "1.93 eV, which is 3% of the impact's energy"}, "starting_structure": {"about": "36 atoms at and beneath the first contact, relaxed in r²SCAN. All places are in Cartesian Å, with x and y from the aim, and z from the host's top. The line of flight crosses x = y = 0 at z = 2.73.", "cell": [[-10.136, 10.854, 0.0], [-11.321, -10.854, 0.0], [0.0, 0.0, 24.2]], "r²SCAN_gap_on_these_k-points_eV": 4.22, "atoms": ["H 2.81 3.44 0.73", "H -4.10 -1.17 -0.88", "H 0.13 2.11 -1.05", "H 3.26 -2.44 -1.13", "H 2.00 -3.48 -1.36", "N 1.08 2.17 -1.40", "N -4.95 -1.18 -1.43", "Si 2.14 3.57 -1.51", "N 2.59 -2.79 -1.81", "H 0.64 -5.15 -2.11", "H 2.24 -0.89 -2.41", "H -0.08 3.54 -2.60", "N 3.00 2.65 -2.66", "N -1.04 3.28 -2.77", "Si 1.78 1.47 -2.84", "N 2.47 -0.06 -2.98", "H -0.92 -2.07 -3.08", "Si 3.33 -3.29 -3.30", "N -3.11 1.97 -3.31", "N 4.36 -1.90 -3.72", "Si -2.58 -3.54 -3.79", "Si -1.45 1.96 -3.83", "N -1.50 -2.26 -3.88", "Si 3.82 -0.27 -4.04", "N -3.81 -0.68 -4.13", "N -1.09 0.29 -4.20", "N 1.95 -3.86 -4.32", "N 0.97 1.69 -4.34", "Si -4.18 1.04 -4.34", "Si -2.19 -0.91 -4.63", "Si 0.33 0.25 -5.21", "Si 0.52 3.04 -5.36", "N -1.15 2.70 -5.42", "N 1.17 -1.24 -5.55", "Si 1.42 -2.96 -5.74", "N 0.00 0.63 -6.90"]}, "run_times": ["r²SCAN relaxation in VASP (210 atoms): 3,428 s on 32 vCPUs (Intel Xeon).", "single points of a free atom or molecule in VASP, in several spin states (r²SCAN) (1 atoms): 32 s on 16 vCPUs (AMD EPYC).", "a leg of a r²SCAN trajectory in VASP, 15 runs (211 atoms): 3,445 to 8,640 s each on 32 vCPUs (AMD EPYC, Intel Xeon).", "single points in VASP (r²SCAN, r²SCAN+rVV10, PBEsol, RPBE), 2 runs (210 to 211 atoms): 425 to 670 s each on 32 vCPUs (AMD EPYC, Intel Xeon).", "single points of a free atom or molecule in VASP, in several spin states (r²SCAN, r²SCAN+rVV10, PBEsol, RPBE) (1 atoms): 54 s on 16 vCPUs (AMD EPYC).", "r²SCAN single point in VASP, with Bader's charges by critic2 (210 atoms): 296 s on 32 vCPUs (AMD EPYC).", "single points in VASP (r²SCAN, HSE06), 2 runs (210 to 211 atoms): 1,549 to 1,759 s each on 32 vCPUs (AMD EPYC).", "single points of a free atom or molecule in VASP, in several spin states (r²SCAN, HSE06) (1 atoms): 52 s on 16 vCPUs (AMD EPYC)."]}